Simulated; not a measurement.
{"subject": "Diffusion of Hf along the Σ3 (111)[1-10] symmetric tilt boundary of Cu (fcc)", "series": ["Solutes and the host's own atoms diffusing along the Σ3 (111)[1-10] symmetric tilt boundary of Cu (fcc), in which the moving element changes", "Diffusion of Hf along grain boundaries of Cu (fcc), in which the boundary changes", "Diffusion of Hf along the Σ3 (111)[1-10] symmetric tilt boundary of metals, in which the host changes"], "method": "Plane-wave PAW r²SCAN, at a cutoff of 450 eV, with no spin–orbit coupling, zero-point energy, tunnelling or entropy. The periodic cell has 144 sites and one defect, 8.8 Å from its images. Its size is fixed, as are the atoms at its second boundary, 12.4 Å away. The perfect crystal's cell has 108 sites, and meshes that are about as dense. A learned potential proposed the defect's forms and the hops between them, some of several atoms at once, within about 4.5 Å of the boundary. An optimiser of ours then relaxed on r²SCAN's forces the forms that might be lowest, and the forms and saddles of the lowest routes, aiming at 0.03 eV/Å, on 6 k-points and with a Gaussian smearing of 0.25 eV. Those runs had no spin. Hops in which atoms pass from site to site in a ring round the cell were left out. Each relaxed hop was traced from end to end, in steps that move no atom by more than about 1 Å, so a short one may have no points but its ends and its top. No frequencies were calculated. Each energy is a single point on 35 k-points, with a search for lower electronic states, extrapolated from a smearing of 0.15 eV. There the program solves a few k-points and interpolates to the rest, and the search's trials take a coarser mesh. The other methods are such single points on r²SCAN's deciding structures, on 35 k-points, scaled to their own volume of Cu: PBEsol (360 eV, lengths × 0.9964) and RPBE (360 eV, lengths × 1.0269). Lengths, charges and moments are r²SCAN's. A route is a chain of hops that carries Hf on without end, at least partly along the named direction, and its migration barrier is its highest point over that defect's lowest form. A guest and its vacancy or extra atom travel together, within about half the cell's width, so routes on which they part are left out. Each activation energy counts from the lowest state in its own cell, so where the boundary binds the mover it can have a higher one than the crystal and still carry more. An activation energy adds the cost of forming that defect from the lowest state of Hf in the same cell, with the host's atoms taken from or given to the perfect crystal.", "known_errors": "In random cases without a gap, a second search, twice as hard and on another potential, changed the easiest direction's value by 0.03 eV on average (2% of the mean value), and by over 0.1 eV in 4 of 32, and the other direction's by 0.02 eV on average (1% of the mean value), and by over 0.1 eV in 3 of 32. In tests, mostly of metals' grain boundaries, a new search in a cell of about twice the area changed the easiest direction's value by 0.15 eV on average (8% of the mean value), and by over 0.1 eV in 7 of 12, and the other direction's by 0.13 eV on average (6% of the mean value), and by over 0.1 eV in 3 of 11. One ordered boundary or interface at 0 K isn't a real one, which is more disordered and has many routes.", "lab_check": "This sort missed its lab check, of activation energies in metals. Differences between guests in one metal were off by 0.41 eV, or 148% of their measured size. Differences between metals' self-diffusion were off by 0.50 eV, or 54% of their measured size. Most guests' measurements are of the triple product, which includes segregation, and were compared with the route's top over the guest in the perfect crystal. The median of three of our higher-energy boundaries stood for a polycrystal. Each was taken in its easiest direction, though a real polycrystal needs the harder ones too.", "clean_boundary": {"method": "r²SCAN", "crystal": "fcc", "sigma": 3, "disorientation_deg": 60.0, "energy_J_m2": 0.024, "excess_volume_A": -0.0, "work_of_separation_J_m2": 3.15, "roomiest_hole_radius_A": 1.79, "roomiest_hole_radius_in_the_bulk_A": 1.79, "repeat_in_coincidence_cells": 1, "found_by": "A search of 3,379 trials on interatomic potentials, ranked by the learned PET-MAD, varied the grains' slide, the boundary's number of atoms and its repeat, at the crystal's composition. r²SCAN relaxed the lowest candidates, and this is the lowest of those that ended soundly, or the simplest that ties with it."}, "in_the_perfect_crystal": [{"defect": "Hf on a site", "searched": {"PET-MAD": {"starts": 5, "forms": 1}, "r²SCAN": {"forms": 1}}, "forms": [{"form": "A", "Hf": {"neighbours_A": {"Cu": [2.62, 2.62, 2.62, 2.62, 2.62, 2.62, 2.62, 2.62, 2.62, 2.62, 2.62, 2.62]}, "next_atom_beyond_those_A": 3.56, "Voronoi_volume_A3": 12.7, "from_the_nearest_Cu_site_A": 0.0, "Bader_charge_e": 1.55}, "over_the_lowest_form_eV": {"r²SCAN": 0.0}}], "lowest_form_over_the_lowest_state_of_Hf_here_eV": {"r²SCAN": 0.0, "PBEsol": 0.0, "RPBE": 0.0}}, {"defect": "Hf in place of Cu, with one Cu vacancy", "searched": {"PET-MAD": {"starts": 20, "forms": 6, "paths": 10}, "r²SCAN": {"forms": 2, "paths": 2, "further_tops_looked_at": 1}}, "forms": [{"form": "A", "Hf": {"neighbours_A": {"Cu": [2.57, 2.57, 2.57, 2.57, 2.62, 2.62, 2.71, 2.71, 2.71, 2.71, 2.78]}, "next_atom_beyond_those_A": 3.29, "Voronoi_volume_A3": 14.3, "from_the_nearest_Cu_site_A": 0.28, "Bader_charge_e": 1.59}, "emptiest_Cu_site_before_it_was_emptied": {"neighbours_A": {"Cu": [2.53, 2.53, 2.53, 2.53, 2.53, 2.53, 2.53, 2.53, 2.53, 2.53, 2.53, 2.53]}, "next_atom_beyond_those_A": 3.58, "Voronoi_volume_A3": 11.4}, "nearest_atom_to_that_site_now_A": 2.25, "Hf_to_that_A": 2.25, "over_the_lowest_form_eV": {"r²SCAN": 0.0}}, {"form": "B", "Hf": {"neighbours_A": {"Cu": [2.61, 2.62, 2.62, 2.62, 2.62, 2.62, 2.62, 2.63, 2.63, 2.63, 2.63, 2.63]}, "next_atom_beyond_those_A": 3.55, "Voronoi_volume_A3": 12.8, "from_the_nearest_Cu_site_A": 0.02, "Bader_charge_e": 1.55}, "emptiest_Cu_site_before_it_was_emptied": {"neighbours_A": {"Cu": [2.53, 2.53, 2.53, 2.53, 2.53, 2.53, 2.53, 2.53, 2.53, 2.53, 2.53, 2.53]}, "next_atom_beyond_those_A": 3.58, "Voronoi_volume_A3": 11.4}, "nearest_atom_to_that_site_now_A": 2.43, "Hf_to_that_A": 4.36, "over_the_lowest_form_eV": {"r²SCAN": 0.16}}], "lowest_form_over_the_lowest_state_of_Hf_here_eV": {"r²SCAN": 0.95, "PBEsol": 1.04, "RPBE": 0.87}, "main_hops": [{"hop": 1, "between_forms": ["A", "A"], "atoms_that_move_A": [["Hf", 1.96]], "Hf_at_the_top": {"neighbours_A": {"Cu": [2.48, 2.49, 2.49, 2.49, 2.79, 2.79, 2.79, 2.79]}, "next_atom_beyond_those_A": 3.27, "Voronoi_volume_A3": 15.6, "Bader_charge_e": 1.63}, "top_over_its_two_ends_eV": {"r²SCAN": [0.41, 0.41]}, "top_over_the_lowest_form_eV": {"r²SCAN": 0.41}}, {"hop": 2, "between_forms": ["A", "B"], "atoms_that_move_A": [["Cu", 2.41]], "Cu_at_the_top": {"neighbours_A": {"Cu": [2.33, 2.34, 2.34, 2.35]}, "next_atom_beyond_those_A": 2.68, "Voronoi_volume_A3": 14.4, "Bader_charge_e": 0.01}, "top_over_its_two_ends_eV": {"r²SCAN": [0.69, 0.53]}, "top_over_the_lowest_form_eV": {"r²SCAN": 0.69}}], "lowest_route_in_any_direction": {"hops_in_a_repeat": 7, "repeat_A": 2.53, "highest_hop": 2, "migration_barrier_eV": {"r²SCAN": 0.69, "PBEsol": 0.7, "RPBE": 0.58}}}, {"defect": "Hf as an interstitial, or on a site beside an interstitial Cu atom", "not_calculated": "The learned potential put this defect's forms, and any routes that it found, over 1 eV above another's."}], "at_the_boundary": [{"defect": "Hf on a site", "searched": {"PET-MAD": {"starts": 15, "forms": 3}, "r²SCAN": {"forms": 3}}, "forms": [{"form": "A", "Hf": {"height_A": 2.05, "neighbours_A": {"Cu": [2.61, 2.61, 2.61, 2.61, 2.61, 2.61, 2.62, 2.62, 2.63, 2.63, 2.63, 2.63]}, "next_atom_beyond_those_A": 3.55, "Voronoi_volume_A3": 12.7, "from_the_nearest_Cu_site_A": 0.02, "Bader_charge_e": 1.55}, "over_the_lowest_form_eV": {"r²SCAN": 0.0}}, {"form": "B", "Hf": {"height_A": 4.11, "neighbours_A": {"Cu": [2.61, 2.61, 2.61, 2.61, 2.61, 2.61, 2.63, 2.63, 2.63, 2.63, 2.63, 2.63]}, "next_atom_beyond_those_A": 3.56, "Voronoi_volume_A3": 12.7, "from_the_nearest_Cu_site_A": 0.02, "Bader_charge_e": 1.55}, "over_the_lowest_form_eV": {"r²SCAN": 0.02}}], "lowest_form_over_the_lowest_state_of_Hf_here_eV": {"r²SCAN": 0.0, "PBEsol": 0.0, "RPBE": 0.0}}, {"defect": "Hf in place of Cu, with one Cu vacancy", "searched": {"PET-MAD": {"starts": 59, "forms": 27, "paths": 89}, "r²SCAN": {"forms": 10, "paths": 3, "further_tops_looked_at": 9}}, "forms": [{"form": "A", "Hf": {"height_A": 2.05, "neighbours_A": {"Cu": [2.56, 2.56, 2.57, 2.58, 2.62, 2.63, 2.71, 2.71, 2.71, 2.71, 2.76]}, "next_atom_beyond_those_A": 3.3, "Voronoi_volume_A3": 14.3, "from_the_nearest_Cu_site_A": 0.26, "Bader_charge_e": 1.59}, "emptiest_Cu_site_before_it_was_emptied": {"height_A": 2.07, "neighbours_A": {"Cu": [2.53, 2.53, 2.53, 2.53, 2.53, 2.53, 2.53, 2.53, 2.53, 2.53, 2.53, 2.53]}, "next_atom_beyond_those_A": 3.57, "Voronoi_volume_A3": 11.4}, "nearest_atom_to_that_site_now_A": 2.27, "Hf_to_that_A": 2.27, "over_the_lowest_form_eV": {"r²SCAN": 0.0}}, {"form": "B", "Hf": {"height_A": 2.3, "neighbours_A": {"Cu": [2.56, 2.56, 2.58, 2.58, 2.61, 2.62, 2.69, 2.69, 2.72, 2.72, 2.78]}, "next_atom_beyond_those_A": 3.27, "Voronoi_volume_A3": 14.3, "from_the_nearest_Cu_site_A": 0.31, "Bader_charge_e": 1.59}, "emptiest_Cu_site_before_it_was_emptied": {"height_A": 4.13, "neighbours_A": {"Cu": [2.53, 2.53, 2.53, 2.53, 2.53, 2.53, 2.53, 2.53, 2.53, 2.53, 2.53, 2.53]}, "next_atom_beyond_those_A": 3.57, "Voronoi_volume_A3": 11.4}, "nearest_atom_to_that_site_now_A": 2.22, "Hf_to_that_A": 2.22, "over_the_lowest_form_eV": {"r²SCAN": 0.03}}, {"form": "C", "Hf": {"height_A": 3.87, "neighbours_A": {"Cu": [2.55, 2.55, 2.57, 2.57, 2.61, 2.61, 2.69, 2.69, 2.73, 2.73, 2.79]}, "next_atom_beyond_those_A": 3.26, "Voronoi_volume_A3": 14.3, "from_the_nearest_Cu_site_A": 0.31, "Bader_charge_e": 1.59}, "emptiest_Cu_site_before_it_was_emptied": {"height_A": 2.07, "neighbours_A": {"Cu": [2.53, 2.53, 2.53, 2.53, 2.53, 2.53, 2.53, 2.53, 2.53, 2.53, 2.53, 2.53]}, "next_atom_beyond_those_A": 3.57, "Voronoi_volume_A3": 11.4}, "nearest_atom_to_that_site_now_A": 2.22, "Hf_to_that_A": 2.22, "over_the_lowest_form_eV": {"r²SCAN": 0.05}}, {"form": "D", "Hf": {"height_A": 2.05, "neighbours_A": {"Cu": [2.61, 2.61, 2.62, 2.62, 2.62, 2.62, 2.63, 2.63, 2.63, 2.63, 2.63, 2.63]}, "next_atom_beyond_those_A": 3.55, "Voronoi_volume_A3": 12.7, "from_the_nearest_Cu_site_A": 0.02, "Bader_charge_e": 1.56}, "emptiest_Cu_site_before_it_was_emptied": {"height_A": 2.07, "neighbours_A": {"Cu": [2.53, 2.53, 2.53, 2.53, 2.53, 2.53, 2.53, 2.53, 2.53, 2.53, 2.53, 2.53]}, "next_atom_beyond_those_A": 3.57, "Voronoi_volume_A3": 11.4}, "nearest_atom_to_that_site_now_A": 2.44, "Hf_to_that_A": 4.37, "over_the_lowest_form_eV": {"r²SCAN": 0.14}}], "lowest_form_over_the_lowest_state_of_Hf_here_eV": {"r²SCAN": 0.91, "PBEsol": 1.01, "RPBE": 0.84}, "main_hops": [{"hop": 1, "between_forms": ["A", "A"], "atoms_that_move_A": [["Hf", 2.01]], "Hf_at_the_top": {"height_A": 2.05, "neighbours_A": {"Cu": [2.47, 2.47, 2.48, 2.49, 2.79, 2.79, 2.79, 2.79]}, "next_atom_beyond_those_A": 3.28, "Voronoi_volume_A3": 15.6, "Bader_charge_e": 1.62}, "top_over_its_two_ends_eV": {"r²SCAN": [0.45, 0.45]}, "top_over_the_lowest_form_eV": {"r²SCAN": 0.45}}, {"hop": 2, "between_forms": ["D", "A"], "atoms_that_move_A": [["Cu", 2.42]], "Cu_at_the_top": {"height_A": 2.1, "neighbours_A": {"Cu": [2.32, 2.33, 2.35, 2.35]}, "next_atom_beyond_those_A": 2.67, "Voronoi_volume_A3": 14.3, "Bader_charge_e": 0.01}, "top_over_its_two_ends_eV": {"r²SCAN": [0.55, 0.68]}, "top_over_the_lowest_form_eV": {"r²SCAN": 0.68}}, {"hop": 3, "between_forms": ["D", "A"], "atoms_that_move_A": [["Cu", 2.41]], "Cu_at_the_top": {"height_A": 2.0, "neighbours_A": {"Cu": [2.32, 2.33, 2.34, 2.35]}, "next_atom_beyond_those_A": 2.66, "Voronoi_volume_A3": 14.3, "Bader_charge_e": 0.01}, "top_over_its_two_ends_eV": {"r²SCAN": [0.55, 0.69]}, "top_over_the_lowest_form_eV": {"r²SCAN": 0.69}}], "lowest_route_along_[1-10]": {"hops_in_a_repeat": 6, "repeat_A": {"[1-10]": 1.27, "[11-2]": 2.19}, "highest_hop": 3, "migration_barrier_eV": {"r²SCAN": 0.69, "PBEsol": 0.7, "RPBE": 0.57}}, "lowest_route_along_[11-2]": {"hops_in_a_repeat": 6, "repeat_A": {"[1-10]": 1.27, "[11-2]": 2.19}, "highest_hop": 3, "migration_barrier_eV": {"r²SCAN": 0.69, "PBEsol": 0.7, "RPBE": 0.57}}}, {"defect": "Hf as an interstitial, or on a site beside an interstitial Cu atom", "not_calculated": "The learned potential put this defect's forms, and any routes that it found, over 1 eV above another's."}], "result": {"in the perfect crystal": {"carried_in_r²SCAN_by": "Hf in place of Cu, with one Cu vacancy", "activation_energy_eV": {"r²SCAN": 1.65, "PBEsol": 1.75, "RPBE": 1.45}}, "along [1-10]": {"carried_in_r²SCAN_by": "Hf in place of Cu, with one Cu vacancy", "activation_energy_eV": {"r²SCAN": 1.6, "PBEsol": 1.71, "RPBE": 1.41}}, "along [11-2]": {"carried_in_r²SCAN_by": "Hf in place of Cu, with one Cu vacancy", "activation_energy_eV": {"r²SCAN": 1.6, "PBEsol": 1.71, "RPBE": 1.41}}, "segregation_energy_eV_negative_if_bound": {"r²SCAN": 0.05, "PBEsol": 0.05, "RPBE": 0.04}, "easiest_top_over_the_lowest_state_in_the_perfect_crystal_eV": {"r²SCAN": 1.65, "PBEsol": 1.76, "RPBE": 1.45}, "easiest_direction_less_the_perfect_crystal_eV": {"r²SCAN": -0.04, "PBEsol": -0.03, "RPBE": -0.04}, "with_the_segregation_energy_counted": {"about": "That difference plus the segregation energy is the change in the activation energy of the flux of Hf, while it's dilute and in equilibrium with the perfect crystal. A strongly bound one soon fills its sites, and then gains less.", "easiest_direction_less_the_perfect_crystal_eV": {"RPBE": 0.0}}, "log10_rates": {"about": "The common logarithm of (kT/h) exp(−E/kT), per second, with that activation energy as E. The prefactor is assumed, and entropies and correlation are left out, so it may be off by a few powers of ten.", "at_100_C": {"easiest direction": {"r²SCAN": -8.7, "PBEsol": -10.2, "RPBE": -6.2, "spread": 4.0}, "perfect crystal": {"r²SCAN": -9.4, "PBEsol": -10.7, "RPBE": -6.7, "spread": 4.0}}, "at_400_C": {"easiest direction": {"r²SCAN": 1.2, "PBEsol": 0.3, "RPBE": 2.6, "spread": 2.3}, "perfect crystal": {"r²SCAN": 0.8, "PBEsol": 0.0, "RPBE": 2.3, "spread": 2.3}}}}, "structures": {"of": "Hf in place of Cu, with one Cu vacancy, at the boundary, relaxed in r²SCAN", "cell_A": [[7.5851, -4.3793, 0.0], [7.5851, 4.3793, 0.0], [0.0, 0.0, 24.7719]], "boundary_at_z_A": 12.39, "symbols": "Cu Cu Cu Cu Cu Cu Cu Cu Cu Cu Cu Cu Cu Cu Cu Cu Cu Cu Cu Cu Cu Cu Cu Cu Cu Cu Cu Cu Cu Cu Cu Cu Cu Cu Cu Cu Cu Cu Cu Cu Cu Cu Cu Cu Cu Cu Cu Cu Cu Cu Cu Cu Cu Cu Cu Cu Cu Cu Cu Cu Cu Cu Cu Cu Cu Cu Cu Cu Cu Cu Cu Cu Cu Cu Cu Cu Cu Cu Cu Cu Cu Cu Cu Cu Cu Cu Cu Cu Cu Cu Cu Cu Cu Cu Cu Cu Cu Cu Cu Cu Cu Cu Cu Cu Cu Cu Cu Cu Cu Cu Cu Cu Cu Cu Cu Cu Cu Cu Cu Cu Cu Cu Cu Cu Cu Cu Cu Cu Cu Cu Cu Cu Cu Cu Cu Cu Cu Cu Cu Cu Cu Cu Hf", "lowest_form_A": [[1.26, 0.0, 0.0], [3.79, -0.0, 0.0], [5.06, 2.19, 0.0], [5.06, -2.19, 0.0], [6.32, -0.0, 0.0], [7.58, 2.19, 0.0], [7.58, -2.19, 0.0], [8.85, 0.0, 0.0], [10.11, 2.19, 0.0], [10.11, -2.19, 0.0], [11.38, -0.0, 0.0], [13.91, -0.0, 0.0], [1.26, 1.46, 2.06], [2.53, 0.73, 4.11], [1.26, 0.0, 6.17], [1.26, 1.47, 8.22], [1.24, -0.0, 12.43], [2.52, 0.72, 14.5], [1.25, 1.45, 16.54], [1.26, -0.01, 18.6], [2.52, 0.73, 20.65], [1.26, 1.46, 22.71], [3.79, 1.46, 2.06], [5.06, 0.74, 4.12], [3.79, 0.0, 6.17], [3.83, 1.54, 8.12], [3.83, -0.07, 12.54], [5.07, 0.74, 14.49], [3.79, 1.45, 16.54], [3.79, -0.01, 18.6], [5.05, 0.73, 20.65], [3.79, 1.46, 22.71], [5.06, 3.65, 2.06], [6.33, 2.94, 4.11], [5.09, 2.22, 6.13], [5.08, 3.68, 8.24], [6.3, 2.9, 10.31], [5.0, 2.14, 12.33], [6.32, 2.91, 14.45], [5.06, 3.64, 16.53], [5.05, 2.18, 18.59], [6.32, 2.92, 20.65], [5.05, 3.65, 22.71], [5.05, -0.73, 2.06], [6.31, -1.45, 4.13], [5.05, -2.18, 6.21], [5.01, -0.67, 8.33], [6.3, -1.43, 10.34], [5.07, -2.21, 12.42], [6.31, -1.46, 14.47], [5.05, -0.73, 16.54], [5.05, -2.19, 18.6], [6.32, -1.46, 20.66], [5.05, -0.73, 22.71], [6.32, 1.46, 2.06], [7.58, 0.74, 4.13], [6.3, 0.01, 6.21], [6.3, 1.48, 8.26], [7.5, 0.73, 10.32], [6.3, -0.0, 12.38], [7.58, 0.73, 14.46], [6.32, 1.46, 16.53], [6.32, -0.0, 18.6], [7.58, 0.73, 20.65], [6.32, 1.46, 22.71], [7.59, 3.66, 2.06], [8.85, 2.92, 4.12], [7.59, 2.2, 6.19], [7.59, 3.66, 8.26], [8.82, 2.89, 10.32], [7.55, 2.18, 12.39], [8.84, 2.91, 14.48], [7.58, 3.64, 16.53], [7.58, 2.19, 18.59], [8.85, 2.92, 20.65], [7.58, 3.65, 22.71], [7.58, -0.73, 2.06], [8.84, -1.45, 4.11], [7.57, -2.17, 6.17], [7.55, -0.72, 8.26], [8.82, -1.43, 10.33], [7.58, -2.19, 12.4], [8.83, -1.46, 14.49], [7.58, -0.73, 16.54], [7.58, -2.19, 18.6], [8.85, -1.46, 20.65], [7.58, -0.73, 22.71], [8.85, 1.46, 2.06], [10.11, 0.72, 4.11], [8.84, 0.0, 6.19], [8.82, 1.45, 8.26], [10.06, 0.73, 10.32], [8.82, 0.02, 12.4], [10.11, 0.71, 14.46], [8.85, 1.45, 16.53], [8.85, -0.01, 18.59], [10.11, 0.73, 20.65], [8.85, 1.46, 22.71], [10.11, 3.65, 2.06], [11.37, 2.92, 4.13], [10.1, 2.16, 6.16], [10.12, 3.61, 8.2], [11.41, 2.78, 10.36], [10.1, 2.2, 12.41], [11.37, 2.88, 14.52], [10.11, 3.64, 16.54], [10.11, 2.18, 18.6], [11.37, 2.92, 20.66], [10.11, 3.65, 22.71], [10.11, -0.73, 2.06], [11.38, -1.45, 4.11], [10.1, -2.17, 6.14], [10.1, -0.73, 8.24], [11.41, -1.31, 10.29], [10.1, -2.14, 12.46], [11.38, -1.46, 14.48], [10.11, -0.74, 16.54], [10.11, -2.2, 18.6], [11.37, -1.46, 20.65], [10.11, -0.73, 22.71], [11.38, 1.46, 2.06], [12.64, 0.74, 4.13], [11.37, 0.0, 6.18], [11.37, 1.44, 8.26], [12.7, 0.73, 10.32], [11.37, 0.02, 12.39], [12.64, 0.71, 14.47], [11.37, 1.44, 16.55], [11.37, -0.01, 18.6], [12.64, 0.72, 20.65], [11.38, 1.46, 22.71], [13.9, 1.47, 2.07], [15.17, 0.74, 4.12], [13.91, 0.03, 6.19], [13.9, 1.5, 8.26], [15.2, 0.73, 10.32], [13.89, -0.03, 12.39], [15.15, 0.73, 14.48], [13.9, 1.46, 16.54], [13.9, -0.0, 18.59], [15.17, 0.73, 20.65], [13.9, 1.46, 22.71], [2.79, 0.73, 10.33]], "top_of_the_easiest_route_A": [[1.26, 0.0, 0.0], [3.79, 0.0, 0.0], [5.06, 2.19, 0.0], [5.06, -2.19, 0.0], [6.32, 0.0, 0.0], [7.58, 2.19, 0.0], [7.58, -2.19, 0.0], [8.85, 0.0, 0.0], [10.11, 2.19, 0.0], [10.11, -2.19, 0.0], [11.38, 0.0, 0.0], [13.91, 0.0, 0.0], [1.26, 1.48, 2.06], [2.54, 0.76, 4.09], [1.28, 0.05, 6.12], [1.24, 1.55, 8.17], [1.13, -0.09, 12.49], [2.51, 0.68, 14.47], [1.25, 1.42, 16.54], [1.25, -0.03, 18.6], [2.52, 0.71, 20.65], [1.26, 1.45, 22.71], [3.8, 1.48, 2.06], [5.07, 0.76, 4.12], [3.81, 0.05, 6.13], [3.82, 1.5, 8.22], [5.1, 0.78, 10.34], [3.81, -0.08, 12.44], [5.05, 0.7, 14.49], [3.78, 1.43, 16.53], [3.78, -0.02, 18.6], [5.05, 0.71, 20.66], [3.79, 1.45, 22.71], [5.06, 3.66, 2.07], [6.34, 2.95, 4.13], [5.1, 2.23, 6.2], [5.1, 3.67, 8.27], [5.03, 2.15, 12.4], [6.3, 2.89, 14.49], [5.04, 3.62, 16.54], [5.04, 2.16, 18.6], [6.31, 2.9, 20.66], [5.05, 3.64, 22.71], [5.06, -0.71, 2.06], [6.31, -1.42, 4.11], [5.04, -2.14, 6.18], [5.05, -0.66, 8.26], [6.28, -1.39, 10.33], [5.05, -2.26, 12.38], [6.29, -1.51, 14.48], [5.04, -0.76, 16.53], [5.04, -2.21, 18.59], [6.31, -1.48, 20.66], [5.05, -0.74, 22.71], [6.33, 1.47, 2.07], [7.6, 0.76, 4.14], [6.33, 0.05, 6.21], [6.37, 1.56, 8.35], [7.6, 0.66, 10.39], [6.3, -0.05, 12.43], [7.57, 0.65, 14.52], [6.31, 1.43, 16.55], [6.3, -0.03, 18.6], [7.58, 0.71, 20.65], [6.32, 1.45, 22.71], [7.59, 3.66, 2.06], [8.85, 2.94, 4.12], [7.6, 2.23, 6.22], [7.64, 3.78, 8.18], [7.53, 2.99, 10.39], [7.55, 2.06, 12.54], [8.84, 2.86, 14.52], [7.57, 3.61, 16.55], [7.57, 2.16, 18.6], [8.84, 2.9, 20.66], [7.58, 3.64, 22.71], [7.59, -0.72, 2.07], [8.85, -1.43, 4.13], [7.56, -2.13, 6.16], [7.58, -0.66, 8.27], [8.85, -1.43, 10.33], [7.57, -2.23, 12.42], [8.83, -1.51, 14.49], [7.56, -0.78, 16.56], [7.57, -2.22, 18.6], [8.84, -1.48, 20.66], [7.58, -0.74, 22.71], [8.85, 1.47, 2.07], [10.12, 0.73, 4.11], [8.86, 0.03, 6.22], [8.84, 1.55, 8.36], [10.1, 0.73, 10.34], [8.85, -0.04, 12.43], [10.1, 0.69, 14.46], [8.84, 1.41, 16.55], [8.84, -0.03, 18.6], [10.1, 0.71, 20.66], [8.84, 1.45, 22.71], [10.11, 3.66, 2.06], [11.37, 2.94, 4.11], [10.11, 2.17, 6.14], [10.15, 3.62, 8.08], [11.46, 2.79, 10.29], [10.06, 2.2, 12.34], [11.36, 2.86, 14.47], [10.1, 3.61, 16.54], [10.1, 2.16, 18.6], [11.37, 2.9, 20.65], [10.11, 3.64, 22.71], [10.12, -0.72, 2.06], [11.4, -1.44, 4.12], [10.13, -2.15, 6.17], [10.13, -0.7, 8.27], [11.38, -1.49, 10.32], [10.1, -2.24, 12.42], [11.36, -1.49, 14.48], [10.1, -0.77, 16.53], [10.1, -2.22, 18.59], [11.37, -1.48, 20.65], [10.11, -0.74, 22.71], [11.38, 1.47, 2.06], [12.64, 0.76, 4.11], [11.4, 0.02, 6.19], [11.37, 1.45, 8.23], [12.62, 0.64, 10.31], [11.35, -0.03, 12.38], [12.62, 0.68, 14.45], [11.36, 1.42, 16.52], [11.36, -0.02, 18.59], [12.63, 0.71, 20.65], [11.37, 1.45, 22.71], [13.91, 1.48, 2.06], [15.17, 0.77, 4.11], [13.9, 0.05, 6.17], [13.86, 1.54, 8.22], [15.01, 0.93, 10.29], [13.87, -0.09, 12.35], [15.12, 0.69, 14.51], [13.88, 1.42, 16.54], [13.89, -0.03, 18.6], [15.16, 0.71, 20.66], [13.9, 1.45, 22.71], [2.38, 0.48, 10.31]]}, "run_times": ["search for forms and paths on the learned potential PET-MAD, 13 runs (107 to 144 atoms): 2 to 3,317 s each on 8 vCPUs (AMD EPYC, Intel Xeon).", "search for forms and paths on the learned potential PET-MAD, 2 runs (143 to 145 atoms): 302 to 8,127 s each on 16 vCPUs (AMD EPYC).", "force constants on the learned potential PET-MAD, from which DFT's optimiser starts, 8 runs (143 to 144 atoms): 42 to 136 s each on 8 vCPUs (AMD EPYC, Intel Xeon).", "r²SCAN relaxations of forms, paths and saddles in the DFT code, 9 runs (143 to 144 atoms): 11 to 79 s each on one H100.", "r²SCAN single point, with a search for lower electronic states, in the DFT code, 14 runs (107 to 144 atoms): 33 to 53 s each on one H100.", "PBEsol stresses of the perfect crystal, for its lattice, in the DFT code (1 atoms): 4 s on 16 vCPUs (AMD EPYC).", "PBEsol single point, with a search for lower electronic states, in the DFT code, 6 runs (143 to 144 atoms): 24 to 33 s each on one H100.", "RPBE stresses of the perfect crystal, for its lattice, in the DFT code (1 atoms): 5 s on 16 vCPUs (AMD EPYC).", "RPBE single point, with a search for lower electronic states, in the DFT code, 6 runs (143 to 144 atoms): 25 to 37 s each on one H100.", "r²SCAN single point, with a search for lower electronic states, in the DFT code, 2 runs (108 to 144 atoms): 371 to 880 s each on 16 vCPUs (AMD EPYC).", "PBEsol single point, with a search for lower electronic states, in the DFT code (144 atoms): 567 s on 16 vCPUs (AMD EPYC).", "RPBE single point, with a search for lower electronic states, in the DFT code (144 atoms): 441 s on 16 vCPUs (AMD EPYC).", "r²SCAN relaxations of forms, paths and saddles in the DFT code, 5 runs (107 to 108 atoms): 156 to 443 s each on 8 vCPUs (AMD EPYC 9755).", "PBEsol single point, with a search for lower electronic states, in the DFT code, 4 runs (107 to 108 atoms): 311 to 635 s each on 8 vCPUs (AMD EPYC, AMD EPYC 9755).", "RPBE single point, with a search for lower electronic states, in the DFT code, 4 runs (107 to 108 atoms): 339 to 727 s each on 8 vCPUs (AMD EPYC, AMD EPYC 9755)."]}